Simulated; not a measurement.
{"formula": "FeTc2O8", "space_group": "C2/m", "property": "magnetic ordering temperature, exchange couplings and magnons", "method": {"name": "r²SCAN linear response, with a classical Monte Carlo", "program": "The DFT code and UppASD 6.0.2"}, "notes": ["These values belong to the calculated collinear order, which may well not be the real one, and another order would have others.", "The spins are turned slightly, with all the electrons free to relax, and the energy is mapped on E = −Σ J e·e over pairs of unit vectors, so a positive J favours parallel spins.", "The Curie–Weiss temperature is much rougher than an ordering temperature, and can have the wrong sign where couplings compete.", "A coupling's neighbours are the number of such pairs that an atom of its first site has, on average.", "The remaining notes are on the crystal's structure and ground state.", "Without a U, r²SCAN+rVV10 can turn an insulating oxide or halide with moments into a metal.", "r²SCAN+rVV10 can give a metal moments that are too large, or that the real one lacks, and can choose the wrong order."], "caution": "Some of these results are doubtful; see the notes after them.", "structure": {"cell": {"a": 9.575, "b": 5.698, "c": 5.718, "beta": 90.49}, "sites": [["Fe", "2a", 0, 0, 0], ["Tc", "4i", 0.3252, 0, 0.2945], ["O", "4i", 0.1456, 0, 0.2502], ["O", "4i", 0.3564, 0, 0.5861], ["O", "8j", 0.1053, 0.2511, 0.8343]], "relaxed_in": "r²SCAN+rVV10", "starting_structure": "a guess, made by putting other elements into another crystal's structure, and relaxing or resizing it with learned potentials"}, "values": {"curie_temperature_K": 228, "mean_field_temperature_K": 414, "curie_weiss_temperature_K": 414, "model_keeps_the_order": true, "magnon_bandwidth_meV": 80, "spin_wave_stiffness_meV_Å2": 100, "exchange_stiffness_pJ_per_m": 1.0, "mean_spins_with_what_they_induce_μB": {"Fe": 4.0}, "chief_couplings": [{"pair": "Fe–Fe", "distance_Å": 5.57, "neighbours": 4, "J_meV": 17.5}, {"pair": "Fe–Fe", "distance_Å": 5.7, "neighbours": 2, "J_meV": 18.3}, {"pair": "Fe–Fe", "distance_Å": 8.01, "neighbours": 4, "J_meV": 0.08}, {"pair": "Fe–Fe", "distance_Å": 9.8, "neighbours": 4, "J_meV": -0.14}]}, "ground_state": {"method": "r²SCAN+rVV10", "program": "dft", "energy_above_hull_meV_per_atom": 0, "magnetic_order": "ferromagnetic", "kind_of_order_is_decided_in_this_method": false}, "notes_on_the_results": {"notes": ["An oxide or a halide without a gap is often a false metal, whose couplings can be far from the real crystal's.", "In this calculation it is a metal.", "All of one atom's couplings add up to: Fe +107 meV. The model fades them out between 12 and 24 Å, and each sum is of the faded ones, though the chief couplings are given whole.", "In the model this order is stable against every small turn, so no spiral, canting or other order lies lower.", "In one direction its order has next to no stiffness, since its layers or chains are hardly coupled or since couplings cancel, and a lone layer or chain of such spins never quite orders. So the Monte Carlo's figure is only an estimate: the temperature at which the order spreads across the finite sample that was simulated, or across one of its layers. Whether and where the real crystal orders would depend on its anisotropy and on quantum fluctuations, which are left out.", "The magnons are from linear spin-wave theory without anisotropy. Their stiffness is the geometric mean of three principal values that run from 5.7 to 440 meV Å². The higher magnons would be broadened by the electrons' spin flips.", "The response is on a k-mesh of 600 points, with a smearing of 0.1 eV.", "A metal's distant couplings converge slowly. In our test on 142 metals of up to 16 atoms, by the force theorem, a k-mesh 1.5 times as fine, with the couplings faded out by 36 Å, changed the mean-field temperature by a median 1%. It changed those stiffnesses and magnon speeds that we would give as values by a median 3%, and one in ten by over 14%, and it reversed the order's stability against small turns in 9 of the metals.", "The remaining notes are on the crystal's structure and ground state.", "The crystal's relaxation moved far from the starting structure.", "The crystal's relaxation began in space group P-3m1 with 11 atoms in the primitive cell, and didn't keep that symmetry.", "The magnetic order is undecided, since the lowest states are too close to rank with confidence.", "The ground state's Fermi level lies about 0.6 eV above a gap of about 1.3 eV, with 1 electron between them for every 11 atoms."]}, "run_times": {"this_property": ["r²SCAN single point (11 atoms, 90 k-points, spin-polarised, light settings): 6 s on 4 vCPUs (AMD EPYC).", "r²SCAN single point with exchange couplings (11 atoms, 600 k-points, spin-polarised): 6.7 min on 8 vCPUs (Intel Xeon).", "UppASD, classical Heisenberg Monte Carlo temperature scan with the model's ground state and spin waves (1 spin and 186 couplings per cell, supercells of some thousands of spins): 2.5 min on 2 vCPUs (AMD EPYC).", "Together these used 59 vCPU-minutes."]}}